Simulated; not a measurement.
{"material": "I4/mcm KInTe₂(110) on P-3m1 Mg₃Nb₆O₁₁(10-10)", "family": "junctions of semiconductors and insulators", "design": {"substrate": "Mg3Nb6O11", "film": "KInTe2", "fit": 1}, "method": "One abrupt interface between two stoichiometric slabs in vacuum, at 0 K, with the film strained to the substrate. Indices are on the axes of each space group's standard setting. Each crystal was relaxed beforehand in r²SCAN+rVV10 in VASP. The learned potential PET-MAD ranked its faces and endings, and with D3 chose the arrangement, and but for magnetic metals and some other magnets set the film's thinning and inner displacements and each slab's far face, which DFT holds as they are. r²SCAN+rVV10 in our DFT code (PAW, 480 eV, dipole correction) relaxed up to 6 Å on each side of the interface, and the same atoms of each slab alone, for up to three pairs of endings. The values are those of the pair with the highest work of separation less the cost of its two cuts, which is the potential's less what the bare slabs gain in DFT. Band edges are those of the unstrained bulk crystals in HSE06, plus any spin–orbit shift from r²SCAN in VASP, lined up by the atoms' potentials in each slab's middle, and followed to the interface along any field there.", "check_against_measurements": {"summary": "The valence offsets were compared with published measurements on 103 pairs, whatever face was measured, and the conduction offsets on 40, many of them derived from measured gaps. They were 0.91 and 0.93 eV off (root mean square). Half of the valence offsets were within 0.38 eV, but 19 missed by over 1 eV, and the worst by 3.9 eV. Sorted afterwards, those with a face that is said to be made neutral by a partly filled plane, or with a warning of a field, did no better than predicting no change, and those with a gap of over 6 eV were about 1.2 eV off. The work and the dipole are unchecked. About a fifth of the library was added after this comparison: most of its magnets, ordered alloys and semimetals, every crystal of over 24 atoms, and those with Pr, Nd or a noble gas.", "properties": {"valence offset": {"bar": "missed, with a mean error in a change of 0.92 eV, against a bar of 0.35 and 1.76 for predicting no change", "least_change_taken_as_resolved": "0.95 eV"}, "conduction offset": {"bar": "missed, with a mean error in a change of 0.70 eV, against a bar of 0.35 and 1.42 for predicting no change", "least_change_taken_as_resolved": "0.95 eV"}}}, "warnings": ["Nothing tests how far the two crystals would react in time, or whether this interface could be grown. Other faces, endings or oxygen contents can give very different values."], "caution": "Some of these results are doubtful; see the notes after them.", "substrate": {"formula": "Mg3Nb6O11", "space_group": "P-3m1", "lattice_lengths_A": [6.031, 6.031, 7.445], "face": "(10-10)", "cells_in_the_ending": 1, "outer_planes_before_relaxing": "O, MgNbO₂ at 0.9 Å, Nb₂O₂ at 1.8 Å, MgO at 2.6 Å (the cut goes through a plane of O₂, and leaves it partly filled, with O)", "on_the_relaxed_bare_face": "each element's outermost atom lies at a depth of 0.0 Å for O, 0.9 Å for Nb and 1.1 Å for Mg", "hse06_gap_eV": 1.18, "r2scan_rvv10_gap_without_spin_orbit_coupling_eV": 0.48, "spin_orbit_coupling_included": true, "bare_ionisation_energy_eV": 4.44, "bare_electron_affinity_eV": 3.26}, "film": {"formula": "KInTe2", "space_group": "I4/mcm", "lattice_lengths_A": [8.621, 8.621, 7.336], "face": "(110)", "cells_in_the_ending": 1, "outer_planes_before_relaxing": "K, Te at 0.9 Å (the cut goes through a plane of K₂, and leaves it partly filled, with K)", "on_the_relaxed_bare_face": "each element's outermost atom lies at a depth of 0.0 Å for K, 0.5 Å for Te and 2.7 Å for In", "note": "The lattice lengths are the unstrained crystal's, and the bare levels the strained film's.", "hse06_gap_eV": 1.61, "r2scan_rvv10_gap_without_spin_orbit_coupling_eV": 1.31, "spin_orbit_coupling_included": true, "bare_ionisation_energy_eV": 3.76, "bare_electron_affinity_eV": 2.15}, "fit": "2 cells of KInTe₂(110) on 2 of Mg₃Nb₆O₁₁(10-10), with [001] along [0001], in 89.8 Å² and 264 atoms; the film is strained by +1.5% and −1.1% in the plane and −0.1% along its normal", "values": {"valence_offset_eV": -0.66, "conduction_offset_eV": -0.23, "work_of_separation_J_per_m2": 0.55, "shortest_distance_across_A": 2.55, "interface_dipole_eV": -1.34, "alignment": "staggered (type II), with the lower conduction edge in KInTe₂ and the higher valence edge in Mg₃Nb₆O₁₁"}, "standard_errors": {}, "definitions": {"valence_offset_eV": "The film's valence edge less the substrate's.", "conduction_offset_eV": "The film's conduction edge less the substrate's.", "work_of_separation_J_per_m2": "The energy to part the interface into two relaxed slabs, with the film still strained.", "shortest_distance_across_A": "The shortest distance between an atom of the substrate and one of the film.", "interface_dipole_eV": "How far joining raises the film's levels against the substrate's, from where a common vacuum level puts them."}, "search": ["the learned potential PET-MAD, with D3's dispersion, relaxed 32 placings, and has a work of separation of 0.72 J/m² for this one", "Mg₃Nb₆O₁₁ ends, before relaxing and in one cell of its face, in O, MgNbO₂ at 0.9 Å, Nb₂O₂ at 1.8 Å, MgO at 2.6 Å (the cut goes through a plane of O₂, and leaves it partly filled, with O)", "KInTe₂ ends, before relaxing and in one cell of its face, in K, Te at 0.9 Å (the cut goes through a plane of K₂, and leaves it partly filled, with K)"], "other_endings": [], "bonding": "shortest distance across 2.55 Å (K–O, the film's atom first); contacts within 1.17 times their covalent radii and 0.7 Å of both atoms' shortest: K–O 6.7 per nm² at 2.55–3.05 Å, K–Mg 1.1 per nm² at 2.98 Å, Te–Mg 1.1 per nm² at 3.02 Å, Te–Nb 3.3 per nm² at 3.12–3.28 Å, K–Nb 2.2 per nm² at 3.15–3.35 Å", "structure": {"cell_A": [[0.0, 7.445, 0.0], [-12.062, 0.0, 0.0], [0.0, 0.0, 64.0]], "symbols": "O Mg O O Nb O O Nb Nb Mg O Nb Nb O O Nb O Mg O O O Mg O O Nb O O Nb Nb Mg O Nb Nb O O Nb O Mg O O O Mg O O Nb O O Nb Nb Mg O Nb Nb O O Nb O Mg O O O Mg O O Nb O O Nb Nb Mg O Nb Nb O O Nb O Mg O O O Mg O O Nb O O Nb Nb Mg O Nb Nb O O Nb O Mg O O O Mg O O Nb O O Nb Nb Mg O Nb Nb O O Nb O Mg O O O Mg O O Nb O O Nb Nb Mg O Nb Nb O O Nb O Mg O O O Mg O O Nb O O Nb Nb Mg O Nb Nb O O Nb O Mg O O O Mg O O Nb O O Nb Nb Mg O Nb Nb O O Nb O Mg O O O Mg O O Nb O O Nb Nb Mg O Nb Nb O O Nb O Mg O O K Te In In Te Te Te K K Te In In Te Te Te K K Te In In Te Te Te K K Te In In Te Te Te K K Te In In Te Te Te K K Te In In Te Te Te K K Te In In Te Te Te K K Te In In Te Te Te K", "substrate_atoms": 200, "positions_from_the_learned_potential_A": [[-1.21, 3.7, 6.64], [-3.0, 0.42, 7.76], [-3.03, 5.99, 7.56], [-11.99, 6.16, 7.71], [-6.09, 2.56, 7.63], [-1.39, 1.26, 8.42], [-4.59, 1.28, 8.36], [-1.36, 4.86, 8.29], [-4.57, 4.98, 8.48], [-12.05, 0.01, 9.28], [-2.99, 3.73, 9.21], [-4.61, 2.62, 10.02], [-1.37, 2.61, 10.03], [-4.59, 6.15, 10.1], [-1.41, 6.17, 10.04], [-0.02, 4.86, 10.86], [-12.04, 1.3, 10.87], [-2.96, 6.89, 11.02], [-3.0, 1.41, 10.95], [-4.53, 3.71, 11.85], [-1.52, 3.72, 11.84], [-6.03, 0.57, 12.73], [-6.03, 6.05, 12.73], [-3.02, 6.16, 12.84], [-3.02, 2.58, 12.86], [-4.43, 1.28, 13.65], [-1.6, 1.28, 13.65], [-4.41, 4.86, 13.66], [-1.62, 4.86, 13.66], [-3.02, 0.0, 14.47], [-0.0, 3.72, 14.47], [-1.62, 2.58, 15.28], [-4.41, 2.58, 15.28], [-1.6, 6.16, 15.28], [-4.43, 6.16, 15.28], [-3.02, 4.86, 16.08], [-3.02, 1.28, 16.1], [-0.0, 6.88, 16.21], [-0.0, 1.39, 16.21], [-1.51, 3.72, 17.08], [-4.52, 3.72, 17.08], [-3.02, 0.57, 17.95], [-3.02, 6.05, 17.95], [-0.0, 6.16, 18.06], [-6.03, 2.58, 18.08], [-1.41, 1.28, 18.88], [-4.62, 1.28, 18.88], [-1.4, 4.86, 18.89], [-4.63, 4.86, 18.89], [-0.0, 0.0, 19.69], [-3.02, 3.72, 19.69], [-4.63, 2.58, 20.5], [-1.4, 2.58, 20.5], [-4.62, 6.16, 20.51], [-1.41, 6.16, 20.51], [-0.0, 4.86, 21.31], [-0.0, 1.28, 21.32], [-3.02, 6.88, 21.43], [-3.02, 1.39, 21.43], [-4.52, 3.72, 22.3], [-1.51, 3.72, 22.3], [-6.03, 0.57, 23.17], [-6.03, 6.05, 23.17], [-3.02, 6.16, 23.28], [-3.02, 2.58, 23.3], [-4.43, 1.28, 24.1], [-1.6, 1.28, 24.1], [-4.41, 4.86, 24.11], [-1.62, 4.86, 24.11], [-3.02, 0.0, 24.92], [-0.0, 3.72, 24.92], [-1.62, 2.58, 25.72], [-4.41, 2.58, 25.72], [-1.6, 6.16, 25.73], [-4.43, 6.16, 25.73], [-3.02, 4.86, 26.53], [-3.02, 1.28, 26.55], [-0.0, 6.88, 26.66], [-0.0, 1.39, 26.66], [-1.45, 3.72, 27.52], [-4.57, 3.71, 27.5], [-2.97, 0.54, 28.38], [-3.0, 6.02, 28.38], [-12.01, 6.12, 28.54], [-6.1, 2.55, 28.53], [-1.37, 1.26, 29.26], [-4.63, 1.29, 29.22], [-1.37, 4.84, 29.33], [-4.63, 4.81, 29.33], [-6.0, 7.42, 30.09], [-3.0, 3.67, 30.01], [-4.57, 2.46, 30.86], [-1.41, 2.58, 30.95], [-4.56, 6.17, 30.82], [-1.45, 6.14, 30.98], [-0.16, 4.81, 31.9], [-5.94, 1.29, 31.66], [-3.08, 6.88, 31.82], [-3.03, 1.37, 31.7], [-1.66, 3.78, 32.53], [-7.24, 3.7, 6.64], [-9.03, 0.42, 7.76], [-9.06, 5.99, 7.56], [-5.96, 6.16, 7.71], [-0.06, 2.56, 7.63], [-7.42, 1.26, 8.42], [-10.62, 1.28, 8.36], [-7.39, 4.86, 8.29], [-10.6, 4.98, 8.48], [-6.02, 0.01, 9.28], [-9.02, 3.73, 9.21], [-10.64, 2.62, 10.02], [-7.4, 2.61, 10.03], [-10.62, 6.15, 10.1], [-7.44, 6.17, 10.04], [-6.05, 4.86, 10.86], [-6.01, 1.3, 10.87], [-9.0, 6.89, 11.02], [-9.03, 1.41, 10.95], [-10.56, 3.71, 11.85], [-7.55, 3.72, 11.84], [-12.06, 0.57, 12.73], [-12.06, 6.05, 12.73], [-9.05, 6.16, 12.84], [-9.05, 2.58, 12.86], [-10.46, 1.28, 13.65], [-7.63, 1.28, 13.65], [-10.44, 4.86, 13.66], [-7.65, 4.86, 13.66], [-9.05, 0.0, 14.47], [-6.03, 3.72, 14.47], [-7.65, 2.58, 15.28], [-10.44, 2.58, 15.28], [-7.63, 6.16, 15.28], [-10.46, 6.16, 15.28], [-9.05, 4.86, 16.08], [-9.05, 1.28, 16.1], [-6.03, 6.88, 16.21], [-6.03, 1.39, 16.21], [-7.54, 3.72, 17.08], [-10.55, 3.72, 17.08], [-9.05, 0.57, 17.95], [-9.05, 6.05, 17.95], [-6.03, 6.16, 18.06], [-12.06, 2.58, 18.08], [-7.44, 1.28, 18.88], [-10.65, 1.28, 18.88], [-7.43, 4.86, 18.89], [-10.66, 4.86, 18.89], [-6.03, 0.0, 19.69], [-9.05, 3.72, 19.69], [-10.66, 2.58, 20.5], [-7.43, 2.58, 20.5], [-10.65, 6.16, 20.51], [-7.44, 6.16, 20.51], [-6.03, 4.86, 21.31], [-6.03, 1.28, 21.32], [-9.05, 6.88, 21.43], [-9.05, 1.39, 21.43], [-10.55, 3.72, 22.3], [-7.54, 3.72, 22.3], [-12.06, 0.57, 23.17], [-12.06, 6.05, 23.17], [-9.05, 6.16, 23.28], [-9.05, 2.58, 23.3], [-10.46, 1.28, 24.1], [-7.63, 1.28, 24.1], [-10.44, 4.86, 24.11], [-7.65, 4.86, 24.11], [-9.05, 0.0, 24.92], [-6.03, 3.72, 24.92], [-7.65, 2.58, 25.72], [-10.44, 2.58, 25.72], [-7.63, 6.16, 25.73], [-10.46, 6.16, 25.73], [-9.05, 4.86, 26.53], [-9.05, 1.28, 26.55], [-6.03, 6.88, 26.66], [-6.03, 1.39, 26.66], [-7.59, 3.71, 27.56], [-10.5, 3.72, 27.6], [-9.04, 0.65, 28.28], [-9.06, 6.17, 28.72], [-6.06, 6.11, 28.49], [-12.0, 2.55, 28.56], [-7.49, 1.21, 29.37], [-10.58, 1.22, 29.42], [-7.41, 4.8, 29.41], [-10.68, 4.81, 29.51], [-0.05, 7.41, 30.19], [-9.04, 3.7, 30.3], [-10.66, 2.49, 31.1], [-7.39, 2.56, 31.15], [-10.7, 6.15, 31.09], [-7.37, 6.15, 31.0], [-5.99, 4.9, 31.79], [-0.08, 1.28, 31.73], [-9.07, 7.17, 30.68], [-9.0, 1.31, 31.77], [-7.19, 3.75, 32.74], [-1.84, 5.03, 57.36], [-4.85, 3.18, 56.88], [-4.82, 1.33, 54.71], [-10.93, 1.3, 54.71], [-8.78, 3.16, 54.67], [-0.93, 3.2, 54.67], [-4.86, 3.18, 52.57], [-1.84, 1.31, 51.65], [-1.84, 5.04, 51.65], [-10.89, 3.17, 50.75], [-10.89, 1.32, 48.6], [-4.85, 1.31, 48.6], [-2.73, 3.18, 48.6], [-6.98, 3.17, 48.6], [-10.89, 3.18, 46.46], [-1.84, 5.04, 45.56], [-1.84, 1.31, 45.56], [-4.86, 3.17, 44.66], [-4.86, 1.32, 42.51], [-10.88, 1.31, 42.51], [-8.77, 3.18, 42.51], [-0.95, 3.17, 42.51], [-4.86, 3.18, 40.37], [-1.84, 1.31, 39.47], [-1.84, 5.04, 39.47], [-10.9, 3.24, 38.39], [-10.88, 1.35, 36.33], [-4.93, 1.29, 36.41], [-2.77, 3.13, 36.6], [-7.05, 3.1, 36.3], [-10.56, 3.51, 33.97], [-1.65, 1.65, 33.97], [-7.87, 1.31, 57.36], [-10.88, 6.9, 56.88], [-10.85, 5.05, 54.71], [-4.89, 5.02, 54.71], [-2.75, 6.88, 54.67], [-6.97, 6.92, 54.67], [-10.89, 6.9, 52.57], [-7.87, 5.04, 51.65], [-7.87, 1.31, 51.65], [-4.86, 6.9, 50.75], [-4.86, 5.04, 48.6], [-10.88, 5.03, 48.6], [-8.77, 6.9, 48.6], [-0.95, 6.89, 48.6], [-4.86, 6.9, 46.46], [-7.87, 1.31, 45.56], [-7.87, 5.04, 45.56], [-10.89, 6.9, 44.66], [-10.89, 5.04, 42.51], [-4.85, 5.03, 42.51], [-2.73, 6.9, 42.51], [-6.98, 6.89, 42.51], [-10.89, 6.9, 40.37], [-7.87, 5.04, 39.47], [-7.87, 1.31, 39.47], [-4.88, 6.82, 38.46], [-4.92, 4.89, 36.4], [-10.77, 5.16, 36.36], [-8.69, 7.04, 36.58], [-0.92, 6.86, 36.24], [-4.84, 6.6, 34.13], [-8.5, 6.29, 33.48]], "relaxed_positions_A": [[-1.21, 3.7, 6.64], [-3.0, 0.42, 7.76], [-3.03, 5.99, 7.56], [-11.99, 6.16, 7.71], [-6.09, 2.56, 7.63], [-1.39, 1.26, 8.42], [-4.59, 1.28, 8.36], [-1.36, 4.86, 8.29], [-4.57, 4.98, 8.48], [-12.05, 0.01, 9.28], [-2.99, 3.73, 9.21], [-4.61, 2.62, 10.02], [-1.37, 2.61, 10.03], [-4.59, 6.15, 10.1], [-1.41, 6.17, 10.04], [-0.02, 4.86, 10.86], [-12.04, 1.3, 10.87], [-2.96, 6.89, 11.02], [-3.0, 1.41, 10.95], [-4.53, 3.71, 11.85], [-1.52, 3.72, 11.84], [-6.03, 0.57, 12.73], [-6.03, 6.05, 12.73], [-3.02, 6.16, 12.84], [-3.02, 2.58, 12.86], [-4.43, 1.28, 13.65], [-1.6, 1.28, 13.65], [-4.41, 4.86, 13.66], [-1.62, 4.86, 13.66], [-3.02, 0.0, 14.47], [0.0, 3.72, 14.47], [-1.62, 2.58, 15.28], [-4.41, 2.58, 15.28], [-1.6, 6.16, 15.28], [-4.43, 6.16, 15.28], [-3.02, 4.86, 16.08], [-3.02, 1.28, 16.1], [0.0, 6.88, 16.21], [0.0, 1.39, 16.21], [-1.51, 3.72, 17.08], [-4.52, 3.72, 17.08], [-3.02, 0.57, 17.95], [-3.02, 6.05, 17.95], [0.0, 6.16, 18.06], [-6.03, 2.58, 18.08], [-1.41, 1.28, 18.88], [-4.62, 1.28, 18.88], [-1.4, 4.86, 18.89], [-4.63, 4.86, 18.89], [0.0, 0.0, 19.69], [-3.02, 3.72, 19.69], [-4.63, 2.58, 20.5], [-1.4, 2.58, 20.5], [-4.62, 6.16, 20.51], [-1.41, 6.16, 20.51], [0.0, 4.86, 21.31], [0.0, 1.28, 21.32], [-3.02, 6.88, 21.43], [-3.02, 1.39, 21.43], [-4.52, 3.72, 22.3], [-1.51, 3.72, 22.3], [-6.03, 0.57, 23.17], [-6.03, 6.05, 23.17], [-3.02, 6.16, 23.28], [-3.02, 2.58, 23.3], [-4.43, 1.28, 24.1], [-1.6, 1.28, 24.1], [-4.41, 4.86, 24.11], [-1.62, 4.86, 24.11], [-3.02, 0.0, 24.92], [0.0, 3.72, 24.92], [-1.62, 2.58, 25.72], [-4.41, 2.58, 25.72], [-1.6, 6.16, 25.73], [-4.43, 6.16, 25.73], [-3.02, 4.86, 26.53], [-3.02, 1.28, 26.55], [0.0, 6.88, 26.66], [0.0, 1.39, 26.66], [-1.47, 3.71, 27.53], [-4.55, 3.7, 27.51], [-2.98, 0.54, 28.38], [-2.99, 6.02, 28.38], [-12.02, 6.12, 28.53], [-6.09, 2.55, 28.53], [-1.39, 1.25, 29.28], [-4.64, 1.26, 29.24], [-1.37, 4.83, 29.33], [-4.62, 4.81, 29.32], [-6.01, 7.41, 30.11], [-3.0, 3.67, 30.02], [-4.57, 2.44, 30.87], [-1.41, 2.57, 30.97], [-4.57, 6.15, 30.87], [-1.45, 6.11, 30.96], [-0.14, 4.79, 31.86], [-5.96, 1.25, 31.68], [-3.07, 6.89, 31.8], [-3.03, 1.36, 31.74], [-1.64, 3.77, 32.56], [-7.24, 3.7, 6.64], [-9.03, 0.42, 7.76], [-9.06, 5.99, 7.56], [-5.96, 6.16, 7.71], [-0.06, 2.56, 7.63], [-7.42, 1.26, 8.42], [-10.62, 1.28, 8.36], [-7.39, 4.86, 8.29], [-10.6, 4.98, 8.48], [-6.02, 0.01, 9.28], [-9.02, 3.73, 9.21], [-10.64, 2.62, 10.02], [-7.4, 2.61, 10.03], [-10.62, 6.15, 10.1], [-7.44, 6.17, 10.04], [-6.05, 4.86, 10.86], [-6.01, 1.3, 10.87], [-9.0, 6.89, 11.02], [-9.03, 1.41, 10.95], [-10.56, 3.71, 11.85], [-7.55, 3.72, 11.84], [-12.06, 0.57, 12.73], [-12.06, 6.05, 12.73], [-9.05, 6.16, 12.84], [-9.05, 2.58, 12.86], [-10.46, 1.28, 13.65], [-7.63, 1.28, 13.65], [-10.44, 4.86, 13.66], [-7.65, 4.86, 13.66], [-9.05, 0.0, 14.47], [-6.03, 3.72, 14.47], [-7.65, 2.58, 15.28], [-10.44, 2.58, 15.28], [-7.63, 6.16, 15.28], [-10.46, 6.16, 15.28], [-9.05, 4.86, 16.08], [-9.05, 1.28, 16.1], [-6.03, 6.88, 16.21], [-6.03, 1.39, 16.21], [-7.54, 3.72, 17.08], [-10.55, 3.72, 17.08], [-9.05, 0.57, 17.95], [-9.05, 6.05, 17.95], [-6.03, 6.16, 18.06], [-12.06, 2.58, 18.08], [-7.44, 1.28, 18.88], [-10.65, 1.28, 18.88], [-7.43, 4.86, 18.89], [-10.66, 4.86, 18.89], [-6.03, 0.0, 19.69], [-9.05, 3.72, 19.69], [-10.66, 2.58, 20.5], [-7.43, 2.58, 20.5], [-10.65, 6.16, 20.51], [-7.44, 6.16, 20.51], [-6.03, 4.86, 21.31], [-6.03, 1.28, 21.32], [-9.05, 6.88, 21.43], [-9.05, 1.39, 21.43], [-10.55, 3.72, 22.3], [-7.54, 3.72, 22.3], [-12.06, 0.57, 23.17], [-12.06, 6.05, 23.17], [-9.05, 6.16, 23.28], [-9.05, 2.58, 23.3], [-10.46, 1.28, 24.1], [-7.63, 1.28, 24.1], [-10.44, 4.86, 24.11], [-7.65, 4.86, 24.11], [-9.05, 0.0, 24.92], [-6.03, 3.72, 24.92], [-7.65, 2.58, 25.72], [-10.44, 2.58, 25.72], [-7.63, 6.16, 25.73], [-10.46, 6.16, 25.73], [-9.05, 4.86, 26.53], [-9.05, 1.28, 26.55], [-6.03, 6.88, 26.66], [-6.03, 1.39, 26.66], [-7.58, 3.71, 27.54], [-10.51, 3.71, 27.55], [-9.03, 0.65, 28.28], [-9.05, 6.16, 28.64], [-6.03, 6.1, 28.49], [-12.03, 2.55, 28.55], [-7.49, 1.2, 29.36], [-10.6, 1.21, 29.38], [-7.41, 4.8, 29.38], [-10.66, 4.81, 29.45], [-0.05, 7.41, 30.19], [-9.04, 3.7, 30.22], [-10.65, 2.48, 31.03], [-7.39, 2.56, 31.14], [-10.69, 6.13, 31.04], [-7.4, 6.13, 30.96], [-6.03, 4.86, 31.76], [-0.04, 1.27, 31.73], [-9.07, 7.18, 30.68], [-9.04, 1.32, 31.74], [-7.33, 3.79, 32.71], [-1.81, 5.05, 57.42], [-4.83, 3.2, 56.94], [-4.79, 1.35, 54.76], [-10.9, 1.32, 54.77], [-8.76, 3.18, 54.73], [-0.91, 3.22, 54.73], [-4.84, 3.2, 52.63], [-1.82, 1.34, 51.71], [-1.82, 5.06, 51.71], [-10.87, 3.2, 50.81], [-10.87, 1.34, 48.66], [-4.83, 1.33, 48.66], [-2.71, 3.2, 48.66], [-6.96, 3.19, 48.66], [-10.87, 3.2, 46.52], [-1.82, 5.06, 45.62], [-1.82, 1.34, 45.62], [-4.84, 3.2, 44.72], [-4.84, 1.34, 42.57], [-10.86, 1.33, 42.57], [-8.74, 3.2, 42.57], [-0.93, 3.19, 42.57], [-4.84, 3.2, 40.43], [-1.82, 1.34, 39.53], [-1.82, 5.06, 39.53], [-10.87, 3.27, 38.48], [-10.82, 1.42, 36.37], [-4.9, 1.27, 36.42], [-2.75, 3.13, 36.65], [-7.0, 3.11, 36.39], [-10.55, 3.45, 34.13], [-1.63, 1.65, 33.98], [-7.84, 1.33, 57.42], [-10.86, 6.92, 56.94], [-10.83, 5.07, 54.76], [-4.87, 5.04, 54.77], [-2.72, 6.9, 54.73], [-6.94, 6.94, 54.73], [-10.87, 6.92, 52.63], [-7.85, 5.06, 51.71], [-7.85, 1.34, 51.71], [-4.84, 6.92, 50.81], [-4.84, 5.07, 48.66], [-10.86, 5.05, 48.66], [-8.74, 6.93, 48.66], [-0.93, 6.91, 48.66], [-4.84, 6.92, 46.52], [-7.85, 1.34, 45.62], [-7.85, 5.06, 45.62], [-10.87, 6.92, 44.72], [-10.87, 5.07, 42.57], [-4.83, 5.05, 42.57], [-2.71, 6.93, 42.57], [-6.96, 6.91, 42.57], [-10.87, 6.92, 40.43], [-7.85, 5.06, 39.53], [-7.85, 1.34, 39.53], [-4.84, 6.85, 38.54], [-4.88, 4.93, 36.45], [-10.82, 5.17, 36.41], [-8.71, 7.03, 36.64], [-0.88, 6.97, 36.39], [-4.86, 6.67, 34.22], [-8.51, 6.32, 33.48]], "largest_force_eV_per_A": 0.005}, "notes_on_the_results": {"warnings": ["Mg₃Nb₆O₁₁'s bare levels, and so the dipole, are those of its partly filled plane, and may be far from a real surface's. So may the line-up, where the crystals hardly bond.", "KInTe₂'s bare levels, and so the dipole, are those of its partly filled plane, and may be far from a real surface's. So may the line-up, where the crystals hardly bond.", "The joined cell has rearranged, moving an atom of Mg in Mg₃Nb₆O₁₁ by 1.2 Å and an atom of K in KInTe₂ by 1.4 Å, and another search could end elsewhere."]}, "run_times": ["structure search with the learned potential PET-MAD and D3 (264 atoms): 821 s on 16 vCPUs (AMD EPYC).", "r²SCAN+rVV10 potentials and edges of a bulk crystal in our DFT code, 2 runs (8 to 20 atoms): 5 to 6 s each on 16 vCPUs (AMD EPYC).", "HSE06 band edges of a bulk crystal in our DFT code, 2 runs (8 to 20 atoms): 10 to 12 s each on 16 vCPUs (AMD EPYC).", "r²SCAN+rVV10 relaxation of a slab in our DFT code, 3 runs (64 to 264 atoms): 52 to 1,428 s each on 16 vCPUs (Intel Xeon).", "r²SCAN+rVV10 single point of a slab in our DFT code (264 atoms): 277 s on 60 vCPUs (Intel Xeon).", "r²SCAN+rVV10 single point of a slab in our DFT code, 2 runs (64 to 200 atoms): 65 to 195 s each on 16 vCPUs (Intel Xeon)."]}